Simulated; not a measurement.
{"property": "local vibrational modes of a defect", "host": "zinc-blende GaAs", "formula": "GaAs", "defect": "Si on a site of Ga paired with a vacancy of As", "symbol": "Si_Ga–v_As", "charge": "0", "space_group_of_the_host": "F-43m", "series": ["Local modes of Si on a site of Ga paired with another defect, in zinc-blende GaAs", "Local modes of Si_Ga–v_As in zinc-blende GaAs, by charge", "Local modes of Si_Ga–v_As(0) across hosts"], "method": "Every value is calculated by DFT, and not measured, in the plane-wave PAW program VASP 6.6.1, and is in the meta-GGA r²SCAN unless it's under another method's name. The cell has 64 sites, on the lattice of r²SCAN in our DFT code, with a shifted 2×2×2 k-mesh, a cutoff of 500 eV and the PAW files As_GW, Ga_d_GW and Si. Each run began with a rough one in PBEsol. The form and spin that it starts from were the lowest at this charge in HSE06, in a search of many sites, shapes and spins in our DFT code, on an earlier build, in which this charge is stable for some Fermi levels. That leaves out states whose carrier spreads into the host's bands. Such a search misses a lower form in about 4% of cases. r²SCAN relaxed that start, and moved the light atom (Si#1) by ±0.02 Å along three axes. The other force constants began as the perfect supercell's in r²SCAN, with guessed springs for new bonds. Those that a local mode needs were then calculated, by further moves along it, until at least 95% of it lay along calculated moves. That analysis is by our own code. To compare methods, r²SCAN, the screened hybrid HSE06 and the GGAs PBEsol and RPBE were each set to relax the defect in a cell of 64 sites with one k-point, and to move it there along the highest of those modes, up to three (only the highest of a degenerate set), allowing for a small change in their shape. All keep that one lattice. Each method's own would change its values. There is no dispersion term, spin–orbit coupling, temperature or zero-point expansion of the lattice.", "lab_check": "For modes of heavier atoms, r²SCAN passed a check against 45 measured lines in semiconductors, with none in an oxide. It found no mode for one. Its harmonic values of the rest were 2.0% off on average and 9% at worst, and its changes between defects in one host were 8% off, with the right sign in 269 of the 270 that were over 3%. HSE06 was about 2% off, and PBEsol and RPBE 3 to 4% too low. Over both H and heavier atoms, 45 isotope shifts were 4.6% off. Most of the measured lines were read in abstracts, reviews and tables, and no mode in a gap of the host's bands was among them.", "known_error": "No larger cell was tried in this host. In silicon, a cell of this size with this k-mesh mostly gave wavenumbers up to 3% lower than one of 216 sites, and another structure for H beside Pt or Ag. Harder PAW files at 950 eV changed 115 defects' modes by 0.5% on average and 7% at most. Moving every atom changed three defects' by at most 0.2%. A mode near a band's edge can count as local in one cell and not in another, and one can be missed if it's weakly localised, above all in a gap, or if it lies mostly on a displaced neighbour. Under 1,000 cm⁻¹ HSE06's values, which come from its forces, are now and then rough. ", "definitions": "A local mode here lies outside the perfect crystal's phonon bands (over 1% above their top, or in a gap and 2.5% clear of them), and has at least 30% of its kinetic energy on the light atoms and their neighbours. The defect's other atoms may have modes of their own, which are given apart, and only where they were calculated and lie over 2% above the bands. The point group is that of the atoms within about 3 Å of the defect, to 0.05 Å. Modes that it makes degenerate are given as one, at their mean, since the cell's shape and its k-points can split them, and can lower the point group too. Wavenumbers are harmonic unless they're called anharmonic, and are for each element's commonest isotope. Whether a mode shows in infrared absorption or Raman scattering isn't calculated. A light atom's force constants and own wavenumbers are with every other atom held, along its three principal axes, and aren't lines of a spectrum. Its quartiles are those of the wavenumbers among which its kinetic energy along that axis is shared once all atoms move. Inside the host's bands these are rough, since they rest mostly on the perfect crystal's force constants, and are no sharp lines. A small v is a vacancy.", "structure_in_r²SCAN": {"shape": "One Si lies on a 4-fold site of Ga, with 3 As at 2.44 to 2.47 Å. A 4-fold site of As is empty, 2.22 Å from the Si. Of the host's other atoms, these have drawn together: Ga–Ga from 4.01 to 2.78 Å.", "point_group": "Cs", "atoms_Å": {"Si#1": "0.000 0.000 0.000", "As#2": "1.548 -1.492 -1.158", "As#3": "-1.157 -1.493 1.548", "As#4": "1.521 1.213 1.520", "Ga#5": "-2.260 2.742 -0.294", "Ga#6": "-0.292 2.743 -2.262"}, "largest_force_left_eV/Å": 0.007}, "electrons_in_r²SCAN": {"net_spin_μB": 0, "least_gap_within_one_spin_at_the_k_point_eV": 0.62, "energies_of_other_net_spins_above_it_unrelaxed_with_64_sites_and_one_k_point_eV": {"2 μB": 1.3}}, "top_of_the_host's_phonon_bands_in_r²SCAN": "285 cm⁻¹, from the force constants of a perfect cell of 216 sites. Those lack the long-range field of the longest longitudinal optical waves, which may lie higher, or in a gap. Without that field a gap among the optical bands can also close, and a mode in it then isn't listed.", "local_modes": [{"r²SCAN_wavenumber_cm⁻¹": 320, "degeneracy": 1, "lies": "12% above the host's phonon bands", "shares_of_its_kinetic_energy": {"Si#1": 0.71, "As#3": 0.13, "As#2": 0.13}, "moves_for_a_longest_of_1": {"Si#1": "0.71 0.01 -0.71", "As#2": "-0.20 0.15 0.06", "As#3": "-0.06 -0.15 0.21", "As#4": "-0.05 0.00 0.05"}, "changes_of_bonds_with_those_moves": {"Si#1–As#3": 1.04, "Si#1–As#2": -1.03}, "direction_of_Si#1's_move": "0° from a ⟨110⟩ direction", "isotopes_in_r²SCAN": [{"change": "³⁰Si in place of ²⁸Si at Si#1", "wavenumber_cm⁻¹": 312, "shift_cm⁻¹": -7.5}], "by_method_with_64_sites_and_one_k_point_cm⁻¹": {"r²SCAN": 318, "HSE06": 333, "PBEsol": 303, "RPBE": 315}, "methods'_range_as_%_of_their_mean": 9.4}, {"r²SCAN_wavenumber_cm⁻¹": 309, "degeneracy": 1, "lies": "9% above the host's phonon bands", "shares_of_its_kinetic_energy": {"Si#1": 0.68, "As#4": 0.1, "As#2": 0.09, "As#3": 0.09}, "moves_for_a_longest_of_1": {"Si#1": "-0.21 -0.95 -0.22", "As#2": "-0.10 0.20 0.02", "As#3": "0.02 0.20 -0.09", "As#4": "0.15 0.08 0.15"}, "changes_of_bonds_with_those_moves": {"Si#1–As#3": -0.73, "Si#1–As#2": -0.74, "Si#1–As#4": 0.96}, "direction_of_Si#1's_move": "18° from a ⟨100⟩ direction", "isotopes_in_r²SCAN": [{"change": "³⁰Si in place of ²⁸Si at Si#1", "wavenumber_cm⁻¹": 303, "shift_cm⁻¹": -6.9}], "by_method_with_64_sites_and_one_k_point_cm⁻¹": {"r²SCAN": 322, "HSE06": 332, "PBEsol": 314, "RPBE": 323}, "methods'_range_as_%_of_their_mean": 5.7}, {"r²SCAN_wavenumber_cm⁻¹": 290, "degeneracy": 1, "lies": "2% above the host's phonon bands, but so near them that the longest longitudinal optical waves, which the cell lacks, may reach it", "shares_of_its_kinetic_energy": {"Si#1": 0.47, "As#4": 0.17, "As#2": 0.07, "As#3": 0.07}, "moves_for_a_longest_of_1": {"Si#1": "-0.68 0.27 -0.68", "As#2": "0.17 -0.12 0.12", "As#3": "0.12 -0.12 0.16", "As#4": "0.26 -0.08 0.26"}, "changes_of_bonds_with_those_moves": {"Si#1–As#3": 0.39, "Si#1–As#2": 0.39, "Si#1–As#4": 0.99}, "direction_of_Si#1's_move": "15° from a ⟨110⟩ direction", "isotopes_in_r²SCAN": [{"change": "³⁰Si in place of ²⁸Si at Si#1", "no_value": "It then mixes with other modes, or no longer counts as local."}], "by_method_with_64_sites_and_one_k_point_cm⁻¹": {"r²SCAN": 295, "HSE06": 305, "PBEsol": 282, "RPBE": 298}, "methods'_range_as_%_of_their_mean": 7.8}], "light_atoms_in_r²SCAN": [{"atom": "Si#1", "neighbours_Å": {"As#3": 2.442, "As#2": 2.442, "As#4": 2.469}, "principal_axes": [{"axis": "0.71 0.01 -0.71", "force_constant_eV/Å²": 8.08, "own_wavenumber_cm⁻¹": 280, "quartiles_cm⁻¹": [240, 320, 320]}, {"axis": "-0.19 -0.96 -0.19", "force_constant_eV/Å²": 7.57, "own_wavenumber_cm⁻¹": 271, "quartiles_cm⁻¹": [230, 310, 310]}, {"axis": "0.68 -0.27 0.68", "force_constant_eV/Å²": 6.23, "own_wavenumber_cm⁻¹": 246, "quartiles_cm⁻¹": [180, 260, 290]}]}], "bonds_by_method_with_64_sites_and_one_k_point_Å": {"mean from Si#1 to As#3, As#2 and As#4": {"r²SCAN": 2.459, "HSE06": 2.452, "PBEsol": 2.469, "RPBE": 2.458}}, "host_crystal": {"primitive_cell_Å": ["2.8340 -2.8341 0.0000", "-2.8340 0.0000 -2.8340", "2.8340 2.8341 0.0000"], "supercell_matrices": {"64 sites": [[2, 4, 2], [2, 0, 2], [2, 0, -2]]}}, "run_times": ["r²SCAN relaxation, force constants and local modes, in VASP, in the small cell, on a 2×2×2 k-mesh (63 atoms): 5,097 s on 32 vCPUs (Intel Xeon).", "r²SCAN relaxation and displacements, in VASP, in the small cell (63 atoms): 1,416 s on 16 vCPUs (Intel Xeon).", "HSE06 relaxation and displacements, in VASP, in the small cell (63 atoms): 1,697 s on 32 vCPUs (Intel Xeon).", "PBEsol relaxation and displacements, in VASP, in the small cell (63 atoms): 623 s on 16 vCPUs (AMD EPYC).", "RPBE relaxation and displacements, in VASP, in the small cell (63 atoms): 487 s on 16 vCPUs (Intel Xeon).", "r²SCAN single point at another spin, in VASP, in the small cell (63 atoms): 142 s on 32 vCPUs (Intel Xeon)."]}